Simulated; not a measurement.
{"formula": "La2Pd9In", "space_group": "Cmmm", "property": "Bader charges", "method": {"name": "r²SCAN, with Bader's analysis of the density", "program": "our DFT code", "known_error": "In our tests on over 100 crystals, our DFT code's and VASP's mean charges of an element differed by 0.01 e in the median, and by about 0.3 e at most, in perchlorates, where our DFT code's match a calculation with all the electrons."}, "notes": ["Sites are numbered by element in the order of the structure's list, and are given only where an element's atoms differ by 0.05 e or more.", "A Bader charge is not an oxidation state: in a salt it's usually smaller, and in an alloy it also counts how the atoms share the space.", "Our own script averages the atoms' charges, and gives any maximum of the density on a bond between two like atoms of a non-metal or metalloid to those atoms.", "Electrons between the atoms, as in an electride, count as an atom's unless the density has a maximum there."], "values": {"mean_charges_e": {"La": 1.69, "Pd": -0.44, "In": 0.55}, "charges_of_unlike_sites_e": {"Pd1": -0.38, "Pd2": -0.4, "Pd3": -0.46, "Pd4": -0.45}, "mean_basin_volumes_Å3": {"La": 21.3, "Pd": 18.5, "In": 17.8}}, "structure": {"cell": {"a": 5.428, "b": 9.217, "c": 9.081}, "sites": [["La", "4k", 0, 0, 0.2256], ["Pd", "2b", 0.5, 0, 0], ["Pd", "4e", 0.25, 0.25, 0], ["Pd", "4f", 0.25, 0.25, 0.5], ["Pd", "8n", 0, 0.3327, 0.2498], ["In", "2c", 0.5, 0, 0.5]], "relaxed_in": "r²SCAN", "starting_structure": "a guess, made by putting other elements into a known structure and scaling its cell"}, "ground_state": {"method": "r²SCAN", "program": "our DFT code", "energy_above_hull_meV_per_atom": 19, "magnetic_order": "none"}, "run_times": {"this_property": ["Our DFT code, r²SCAN single point with Bader charges (12 atoms, 384 k-points): 35 s on 4 vCPUs (AMD EPYC)."]}}